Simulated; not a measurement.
{"formula": "Ba3Ga(BO3)3", "space_group": "R-3", "property": "elastic stiffness", "method": {"name": "r²SCAN, from the stresses under strains of about 1% with the atoms relaxed, at 0 K", "program": "dft", "known_error": "In our tests of r²SCAN on semiconductors and insulators without moments, the bulk modulus was typically 6% from the measured one (167 crystals), and the shear modulus 4%, mostly too high (57)."}, "notes": ["The constants are the independent ones, in Voigt's notation, with x along a and y in the plane of a and b.", "The first three moduli are a polycrystal's, as Hill's means of Reuss's and Voigt's bounds, and they give the sound speeds and the Debye temperature. The hydrostatic bulk modulus is a single crystal's, in the limit of zero pressure. The minimum conductivity is Cahill's estimate of what vibrations alone would carry in the same solid fully disordered, at high temperature, and isn't the crystal's.", "An elastically stable crystal can still have unstable vibrations.", "The remaining notes are on the crystal's structure and ground state.", "The gap in r²SCAN is typically 20 to 30% too narrow, by our tests."], "structure": {"cell": {"a": 12.63, "c": 9.124}, "sites": [["Ba", "18f", 0.0381, 0.4715, 0.3025], ["Ga", "3a", 0, 0, 0], ["Ga", "3b", 0, 0, 0.5], ["B", "18f", 0.0522, 0.1762, 0.2332], ["O", "18f", 0.0144, 0.2563, 0.1903], ["O", "18f", 0.0267, 0.8881, 0.1359], ["O", "18f", 0.0458, 0.1486, 0.3815]], "relaxed_in": "r²SCAN", "starting_structure": "a guess, made by putting other elements into another crystal's structure, and relaxing or resizing it with learned potentials"}, "values": {"bulk_modulus_GPa": 95.6, "shear_modulus_GPa": 46.5, "young_modulus_GPa": 120, "poisson_ratio": 0.29, "elastically_stable": true, "elastic_constants_GPa": {"C11": 144, "C12": 57.8, "C13": 65.6, "C33": 208, "C44": 47.8, "C14": 0.9, "C15": 11.8}, "density_g_per_cm3": 5.2, "hydrostatic_bulk_modulus_GPa": 94.0, "bulk_modulus_bounds_GPa": [94.0, 97.1], "shear_modulus_bounds_GPa": [44.6, 48.3], "universal_anisotropy_index": 0.44, "bulk_over_shear_modulus": 2.06, "young_moduli_along_x_y_z_GPa": [107, 107, 165], "linear_compressibilities_along_x_y_z_per_TPa": [4.26, 4.26, 2.13], "longitudinal_sound_speed_km_per_s": 5.5, "transverse_sound_speed_km_per_s": 2.99, "mean_sound_speed_km_per_s": 3.33, "debye_temperature_K": 421, "minimum_lattice_thermal_conductivity_W_per_m_K": 1.1}, "ground_state": {"method": "r²SCAN", "program": "dft", "energy_above_hull_meV_per_atom": 0, "magnetic_order": "none"}, "run_times": {"this_property": ["r²SCAN relaxation in a fixed cell for the elastic constants, 5 runs (32 atoms, 54 k-points): from 10 s (2 steps) to 35 s (5 steps) on 16 vCPUs (AMD EPYC), summing to 2.2 min."]}}